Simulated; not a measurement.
{"formula": "Cm2PN4", "space_group": "Pnma", "property": "magnetic ground state among collinear orders", "method": {"name": "r²SCAN", "program": "dft", "known_error": "On compounds of Ce, Yb and the actinides in our tests, it told rightly whether a magnet has a net moment or is an antiferromagnet in 29 of 41, and gave moments to 30 of 43 that have no magnetic order."}, "notes": ["The moments are spins alone, and a site's is that within a sphere whose radius is about 0.4 of its atom's shortest bond.", "A label such as Cm1 counts that element's sites, in the structure's order.", "The values with spin–orbit coupling rest on a further run, with no atom moved and the spins started along c. All the others leave it out.", "The polarisation is averaged over about 0.1 eV.", "Nearly all the compounds of Cm from which the hull is built are copies of like elements' compounds, so a missing competing phase is likelier than usual.", "The fillings of the 5f orbitals in these states weren't compared, so some of the difference between them may not be a coupling of the spins.", "r²SCAN can choose the wrong magnetic order in a metal."], "caution": "Some of these results are doubtful; see the notes after them.", "values": {"magnetic_order": "ferromagnetic", "kind_of_order_is_decided_in_this_method": true, "net_moment_μB_per_formula_unit": 13.0, "magnetisation_T": 1.69, "site_moments_μB": {"Cm1": 6.33, "Cm2": 6.24, "N1": -0.16, "N2": -0.14, "N3": -0.13}, "spin_polarisation_at_fermi_level_percent": 100, "whole_band_gap_of_the_insulating_spin_eV": 3.04, "with_spin_orbit": {"sizes_of_spin_moments_μB": {"Cm": 6.08, "N": 0.13}, "net_spin_moment_μB_per_formula_unit": 12.66}, "without_it_on_the_same_k_points": {"sizes_of_spin_moments_μB": {"Cm": 6.28, "N": 0.14}, "net_spin_moment_μB_per_formula_unit": 13.0}, "list_of_orders": [{"order": "parallel spins", "energy_meV_per_magnetic_atom": 0}, {"order": "spins opposed in all of the Cm1–Cm1 pairs at 3.58 Å, all of the Cm1–Cm2 pairs at 3.67 Å, all of the Cm2–Cm2 pairs at 4.84 Å, none of the Cm1–Cm2 pairs at 5.37 Å, none of the Cm1–Cm1 pairs at 5.45 Å and none of the Cm2–Cm2 pairs at 5.45 Å", "energy_meV_per_magnetic_atom": 36}, {"order": "spins opposed in all of the Cm1–Cm1 pairs at 3.58 Å, half of the Cm1–Cm2 pairs at 3.67 Å, none of the Cm2–Cm2 pairs at 4.84 Å, half of the Cm1–Cm2 pairs at 5.37 Å, all of the Cm1–Cm1 pairs at 5.45 Å and all of the Cm2–Cm2 pairs at 5.45 Å", "energy_meV_per_magnetic_atom": 71}]}, "structure": {"cell": {"a": 6.857, "b": 5.454, "c": 9.572}, "sites": [["Cm", "4c", -0.003, 0.25, 0.1961], ["Cm", "4c", 0.1541, 0.25, 0.5713], ["P", "4c", 0.2201, 0.25, 0.9206], ["N", "4c", 0.313, 0.25, 0.0795], ["N", "4c", 0.4845, 0.25, 0.5779], ["N", "8d", 0.1929, 0.5044, 0.3488]], "relaxed_in": "r²SCAN", "starting_structure": "a guess, made by putting other elements into another crystal's structure, with its cell estimated from like compounds, by learned potentials and a fit to DFT's volumes"}, "ground_state": {"method": "r²SCAN", "program": "dft", "energy_above_hull_meV_per_atom": 0}, "notes_on_the_results": {"notes": ["By their coarse meshes of k-points, the list's energies can be several meV off.", "The pairs that N bridges at over 140° are Cm–N–Cm at 5.18 to 5.45 Å (170 to 176°).", "This is the lowest state found from 17 collinear starts. The list's distances and energies, per Cm, are from rougher runs with fewer k-points, on the structure relaxed from parallel spins. With the two compared states relaxed and with the full k-points, the best other state lies 31 meV per Cm higher. The list leaves out further states, from +75 up.", "The ground state's Fermi level lies about 0.8 eV below a gap of about 1.7 eV, with 4 holes between them for every 28 atoms. It is a half-metal, with its gap in the minority spin."]}}